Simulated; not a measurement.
{"formula": "Y2MnPt7P3", "space_group": "I-4m2", "property": "Bader charges", "method": {"name": "r²SCAN, with Bader's analysis of the density", "program": "our DFT code", "known_error": "In our tests on over 100 crystals, our DFT code's and VASP's mean charges of an element differed by 0.01 e in the median, and by about 0.3 e at most, in perchlorates, where our DFT code's match a calculation with all the electrons."}, "notes": ["Sites are numbered by element in the order of the structure's list, and are given only where an element's atoms differ by 0.05 e or more.", "A Bader charge is not an oxidation state: in a salt it's usually smaller, and in an alloy it also counts how the atoms share the space.", "Our own script averages the atoms' charges, and gives any maximum of the density on a bond between two like atoms of a non-metal or metalloid to those atoms.", "Electrons between the atoms, as in an electride, count as an atom's unless the density has a maximum there.", "The values leave out spin–orbit coupling.", "The remaining notes are on the crystal's structure and ground state.", "r²SCAN can give a metal moments that are too large, or that the real one lacks, and can choose the wrong order."], "structure": {"cell": {"a": 4.05, "c": 26.644}, "sites": [["Y", "4e", 0, 0, 0.1653], ["Mn", "2a", 0, 0, 0], ["Pt", "2b", 0, 0, 0.5], ["Pt", "4e", 0, 0, 0.2919], ["Pt", "4f", 0, 0.5, 0.0739], ["Pt", "4f", 0, 0.5, 0.575], ["P", "2c", 0, 0.5, 0.25], ["P", "4e", 0, 0, 0.3786]], "relaxed_in": "r²SCAN", "starting_structure": "a guess, made by putting other elements into another crystal's structure, and relaxing or resizing it with learned potentials"}, "values": {"mean_charges_e": {"Y": 1.88, "Mn": 1.11, "Pt": -0.63, "P": -0.16}, "charges_of_unlike_sites_e": {"Pt1": -0.5, "Pt2": -0.94, "Pt3": -0.5, "Pt4": -0.51, "P1": -0.32, "P2": -0.08}, "mean_basin_volumes_Å3": {"Y": 14.1, "Mn": 10.4, "Pt": 19.7, "P": 14.1}}, "ground_state": {"method": "r²SCAN", "program": "our DFT code", "energy_above_hull_meV_per_atom": 0, "magnetic_order": "antiferromagnetic"}, "run_times": {"this_property": ["Our DFT code, r²SCAN single point with Bader charges (26 atoms, 196 k-points, spin-polarised): 2.2 min on 16 vCPUs (AMD EPYC)."]}}